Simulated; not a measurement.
{"material": "F-43m BN(110) on R-3c Ba₃W₂O₉(01-12)", "family": "junctions of semiconductors and insulators", "design": {"substrate": "Ba3W2O9", "film": "BN F-43m", "fit": 1}, "method": "One abrupt interface between two stoichiometric slabs in vacuum, at 0 K, with the film strained to the substrate. Indices are on the axes of each space group's standard setting. Each crystal was relaxed beforehand in r²SCAN+rVV10 in VASP. The learned potential PET-MAD ranked its faces and endings, and with D3 chose the arrangement, and but for magnetic metals and some other magnets set the film's thinning and inner displacements and each slab's far face, which DFT holds as they are. r²SCAN+rVV10 in our DFT code (PAW, 480 eV, dipole correction) relaxed up to 6 Å on each side of the interface, and the same atoms of each slab alone, for up to three pairs of endings. The values are those of the pair with the highest work of separation less the cost of its two cuts, which is the potential's less what the bare slabs gain in DFT. Band edges are those of the unstrained bulk crystals in HSE06, plus any spin–orbit shift from r²SCAN in VASP, lined up by the atoms' potentials in each slab's middle, and followed to the interface along any field there.", "check_against_measurements": {"summary": "The valence offsets were compared with published measurements on 103 pairs, whatever face was measured, and the conduction offsets on 40, many of them derived from measured gaps. They were 0.91 and 0.93 eV off (root mean square). Half of the valence offsets were within 0.38 eV, but 19 missed by over 1 eV, and the worst by 3.9 eV. Sorted afterwards, those with a face that is said to be made neutral by a partly filled plane, or with a warning of a field, did no better than predicting no change, and those with a gap of over 6 eV were about 1.2 eV off. The work and the dipole are unchecked. About a fifth of the library was added after this comparison: most of its magnets, ordered alloys and semimetals, every crystal of over 24 atoms, and those with Pr, Nd or a noble gas.", "properties": {"valence offset": {"bar": "missed, with a mean error in a change of 0.92 eV, against a bar of 0.35 and 1.76 for predicting no change", "least_change_taken_as_resolved": "0.95 eV"}, "conduction offset": {"bar": "missed, with a mean error in a change of 0.70 eV, against a bar of 0.35 and 1.42 for predicting no change", "least_change_taken_as_resolved": "0.95 eV"}}}, "known_limit": "Our DFT code often warns that a k-mesh, which is shifted off Γ, lacks the crystal's symmetry. For 107 bulk crystals with that warning, the HSE06 gaps were within 0.1 eV of VASP's. Its effect on the slabs is untested.", "warnings": ["Only those faces of Ba₃W₂O₉ that have small cells were tried, so it may have one of lower energy.", "Nothing tests how far the two crystals would react in time, or whether this interface could be grown. Other faces, endings or oxygen contents can give very different values."], "caution": "Some of these results are doubtful; see the notes after them.", "substrate": {"formula": "Ba3W2O9", "space_group": "R-3c", "lattice_lengths_A": [10.1, 10.1, 13.839], "face": "(01-12)", "cells_in_the_ending": 1, "outer_planes_before_relaxing": "O₂, Ba₂O₂ at 0.9 Å, W₂O₂ at 1.6 Å, O₂ at 1.8 Å (the cut goes through a plane of O₄, and leaves it partly filled, with O₂)", "on_the_relaxed_bare_face": "each element's outermost atom lies at a depth of 0.0 Å for O, 1.0 Å for Ba and 1.3 Å for W", "hse06_gap_eV": 4.92, "r2scan_rvv10_gap_without_spin_orbit_coupling_eV": 3.89, "spin_orbit_coupling_included": true, "bare_ionisation_energy_eV": 7.13, "bare_electron_affinity_eV": 2.21}, "film": {"formula": "BN", "space_group": "F-43m", "lattice_lengths_A": [3.611, 3.611, 3.611], "face": "(110)", "cells_in_the_ending": 1, "outer_planes_before_relaxing": "BN, BN at 1.3 Å, BN at 2.6 Å", "on_the_relaxed_bare_face": "each element's outermost atom lies at a depth of 0.0 Å for N and 0.2 Å for B", "note": "The lattice lengths are the unstrained crystal's, and the bare levels the strained film's.", "hse06_gap_eV": 5.79, "r2scan_rvv10_gap_without_spin_orbit_coupling_eV": 4.96, "spin_orbit_coupling_included": false, "bare_ionisation_energy_eV": 7.97, "bare_electron_affinity_eV": 2.17}, "fit": "8 cells of BN(110) on 1 of Ba₃W₂O₉(01-12), with [001] along [01-1-1], in 75.1 Å² and 288 atoms; the film is strained by +3.0% and −1.1% in the plane and −0.4% along its normal", "values": {"valence_offset_eV": 0.88, "conduction_offset_eV": 1.75, "work_of_separation_J_per_m2": 0.88, "shortest_distance_across_A": 1.52, "interface_dipole_eV": 1.72, "alignment": "staggered (type II), with the lower conduction edge in Ba₃W₂O₉ and the higher valence edge in BN"}, "standard_errors": {}, "definitions": {"valence_offset_eV": "The film's valence edge less the substrate's.", "conduction_offset_eV": "The film's conduction edge less the substrate's.", "work_of_separation_J_per_m2": "The energy to part the interface into two relaxed slabs, with the film still strained.", "shortest_distance_across_A": "The shortest distance between an atom of the substrate and one of the film.", "interface_dipole_eV": "How far joining raises the film's levels against the substrate's, from where a common vacuum level puts them."}, "search": ["the learned potential PET-MAD, with D3's dispersion, relaxed 32 placings, and has a work of separation of 1.02 J/m² for this one", "Ba₃W₂O₉ ends, before relaxing and in one cell of its face, in O₂, Ba₂O₂ at 0.9 Å, W₂O₂ at 1.6 Å, O₂ at 1.8 Å (the cut goes through a plane of O₄, and leaves it partly filled, with O₂)", "BN ends, before relaxing and in one cell of its face, in BN, BN at 1.3 Å, BN at 2.6 Å"], "other_endings": [], "bonding": "shortest distance across 1.52 Å (B–O, the film's atom first); contacts within 1.17 times their covalent radii and 0.7 Å of both atoms' shortest: B–O 2.7 per nm² at 1.52 Å, N–Ba 5.3 per nm² at 2.83–3.08 Å, B–Ba 2.7 per nm² at 3.20 Å", "structure": {"cell_A": [[7.435, 0.0, 0.0], [0.0, 10.1, 0.0], [0.0, 0.0, 50.4]], "symbols": "O O Ba Ba O O W W O O O O Ba Ba O O O O O O W W O O Ba Ba O O O O Ba Ba O O W W O O O O Ba Ba O O O O O O W W O O Ba Ba O O O O Ba Ba O O W W O O O O Ba Ba O O O O O O W W O O Ba Ba O O O O Ba Ba O O W W O O O O Ba Ba O O O O O O W W O O Ba Ba O O B N B N B N B N B N B N B N B N B N B N B N B N B N B N B N B N B N B N B N B N B N B N B N B N B N B N B N B N B N B N B N B N B N B N B N B N B N B N B N B N B N B N B N B N B N B N B N B N B N B N B N B N B N B N B N B N B N B N B N B N B N B N B N B N B N B N B N B N B N B N B N B N B N B N B N B N B N B N B N B N B N B N B N B N B N B N B N B N", "substrate_atoms": 112, "positions_from_the_learned_potential_A": [[0.38, 1.06, 7.39], [4.1, 3.99, 7.39], [1.54, 3.4, 8.38], [5.26, 1.65, 8.39], [1.57, 8.51, 8.19], [5.29, 6.64, 8.19], [1.0, 0.01, 8.72], [4.71, 5.04, 8.72], [2.64, 0.84, 8.98], [6.36, 4.21, 8.98], [6.58, 9.45, 9.17], [2.86, 5.7, 9.18], [0.08, 6.86, 9.95], [3.8, 8.3, 9.95], [0.16, 1.53, 10.04], [3.87, 3.52, 10.04], [4.88, 5.76, 10.72], [1.16, 9.39, 10.72], [1.38, 4.23, 10.89], [5.1, 0.82, 10.89], [3.0, 5.03, 11.15], [6.72, 0.03, 11.15], [2.52, 6.69, 11.7], [6.23, 8.46, 11.7], [2.44, 1.63, 11.75], [6.16, 3.42, 11.75], [3.62, 4.26, 12.66], [7.34, 0.79, 12.66], [7.29, 5.86, 12.8], [3.57, 9.29, 12.8], [1.03, 8.43, 13.65], [4.75, 6.72, 13.65], [0.97, 3.41, 13.69], [4.69, 1.64, 13.69], [0.49, 5.05, 14.29], [4.21, 0.0, 14.29], [2.08, 5.88, 14.56], [5.8, 9.27, 14.56], [6.01, 4.31, 14.65], [2.3, 0.74, 14.65], [7.01, 1.72, 15.44], [3.3, 3.33, 15.44], [7.01, 6.52, 15.44], [3.3, 8.63, 15.44], [4.3, 0.74, 16.23], [0.58, 4.31, 16.23], [0.8, 9.27, 16.32], [4.51, 5.88, 16.32], [2.39, 0.0, 16.59], [6.11, 5.05, 16.59], [1.9, 1.64, 17.19], [5.62, 3.41, 17.19], [1.84, 6.72, 17.23], [5.56, 8.43, 17.23], [3.02, 9.29, 18.08], [6.74, 5.86, 18.08], [6.71, 0.81, 18.23], [2.99, 4.24, 18.23], [0.46, 3.38, 19.08], [4.18, 1.67, 19.08], [0.4, 8.46, 19.12], [4.12, 6.69, 19.12], [7.35, 0.0, 19.72], [3.63, 5.05, 19.72], [1.5, 0.83, 19.99], [5.22, 4.22, 19.99], [5.44, 9.36, 20.08], [1.72, 5.79, 20.08], [6.44, 6.77, 20.87], [2.72, 8.38, 20.87], [6.44, 1.47, 20.87], [2.72, 3.58, 20.87], [3.72, 5.79, 21.66], [0.0, 9.36, 21.66], [0.22, 4.22, 21.75], [3.94, 0.83, 21.75], [1.81, 5.05, 22.02], [5.53, 0.0, 22.02], [1.33, 6.69, 22.62], [5.04, 8.46, 22.62], [1.27, 1.67, 22.66], [4.99, 3.38, 22.66], [2.45, 4.24, 23.51], [6.17, 0.81, 23.51], [6.1, 5.84, 23.7], [2.38, 9.31, 23.69], [7.31, 8.46, 24.51], [3.59, 6.69, 24.51], [7.24, 3.41, 24.63], [3.52, 1.64, 24.63], [6.76, 5.07, 25.19], [3.04, 10.08, 25.19], [0.92, 5.89, 25.4], [4.64, 9.26, 25.4], [4.85, 4.34, 25.6], [1.14, 0.71, 25.61], [5.95, 1.81, 26.38], [2.23, 3.24, 26.37], [5.85, 6.56, 26.32], [2.14, 8.59, 26.32], [3.15, 0.63, 27.15], [6.88, 4.41, 27.14], [7.07, 9.32, 27.25], [3.36, 5.83, 27.24], [1.27, 10.07, 27.54], [4.99, 5.08, 27.53], [0.83, 1.59, 28.07], [4.55, 3.46, 28.07], [0.78, 6.62, 27.99], [4.5, 8.53, 27.99], [1.78, 8.98, 29.0], [5.49, 6.17, 28.99], [6.31, 3.78, 42.8], [6.98, 5.05, 43.01], [0.54, 5.05, 41.82], [1.44, 3.78, 41.81], [2.4, 3.78, 40.48], [7.05, 5.05, 40.49], [0.54, 5.05, 39.24], [1.47, 3.78, 39.24], [6.11, 3.78, 37.96], [7.04, 5.05, 37.96], [0.54, 5.05, 36.69], [1.47, 3.78, 36.69], [2.4, 3.78, 35.42], [7.04, 5.05, 35.42], [0.54, 5.05, 34.15], [1.47, 3.78, 34.15], [2.41, 3.78, 32.91], [7.04, 5.05, 32.89], [0.54, 5.05, 31.58], [1.45, 3.78, 31.6], [2.58, 3.78, 30.61], [7.04, 5.03, 30.39], [2.59, 3.78, 42.8], [3.26, 5.05, 43.01], [4.26, 5.05, 41.82], [5.16, 3.78, 41.81], [6.12, 3.78, 40.48], [3.33, 5.05, 40.49], [4.26, 5.05, 39.24], [5.18, 3.78, 39.24], [2.4, 3.78, 37.96], [3.33, 5.05, 37.96], [4.26, 5.05, 36.69], [5.18, 3.78, 36.69], [6.11, 3.78, 35.42], [3.33, 5.05, 35.42], [4.26, 5.05, 34.15], [5.18, 3.78, 34.15], [6.12, 3.79, 32.91], [3.33, 5.05, 32.89], [4.27, 5.05, 31.58], [5.17, 3.79, 31.58], [6.34, 3.78, 30.59], [3.24, 5.04, 30.38], [6.31, 6.31, 42.8], [6.98, 7.57, 43.01], [0.54, 7.57, 41.82], [1.44, 6.31, 41.81], [2.4, 6.31, 40.48], [7.05, 7.57, 40.49], [0.54, 7.57, 39.24], [1.47, 6.31, 39.24], [6.11, 6.31, 37.96], [7.04, 7.57, 37.96], [0.54, 7.57, 36.69], [1.47, 6.31, 36.69], [2.4, 6.31, 35.42], [7.04, 7.57, 35.42], [0.54, 7.57, 34.15], [1.47, 6.31, 34.15], [2.4, 6.32, 32.91], [7.04, 7.57, 32.89], [0.54, 7.58, 31.57], [1.45, 6.32, 31.59], [2.61, 6.31, 30.62], [6.99, 7.58, 30.38], [2.59, 6.31, 42.8], [3.26, 7.57, 43.01], [4.26, 7.57, 41.82], [5.16, 6.31, 41.81], [6.12, 6.31, 40.48], [3.33, 7.57, 40.49], [4.26, 7.57, 39.24], [5.18, 6.31, 39.24], [2.4, 6.31, 37.96], [3.33, 7.57, 37.96], [4.26, 7.57, 36.69], [5.18, 6.31, 36.69], [6.11, 6.31, 35.42], [3.33, 7.57, 35.42], [4.26, 7.57, 34.15], [5.18, 6.31, 34.15], [6.11, 6.31, 32.87], [3.32, 7.57, 32.89], [4.25, 7.56, 31.57], [5.16, 6.3, 31.59], [6.17, 6.27, 30.32], [3.27, 7.57, 30.36], [6.31, 8.83, 42.8], [6.98, 10.1, 43.01], [0.54, 10.1, 41.82], [1.44, 8.83, 41.81], [2.4, 8.84, 40.48], [7.05, 10.1, 40.49], [0.54, 10.1, 39.24], [1.47, 8.84, 39.24], [6.11, 8.84, 37.96], [7.04, 10.1, 37.96], [0.54, 10.1, 36.69], [1.47, 8.84, 36.69], [2.4, 8.84, 35.42], [7.04, 10.1, 35.42], [0.54, 10.1, 34.15], [1.47, 8.84, 34.15], [2.39, 8.84, 32.88], [7.05, 10.09, 32.89], [0.56, 10.09, 31.58], [1.45, 8.84, 31.58], [2.46, 8.87, 30.32], [6.96, 0.0, 30.38], [2.59, 8.83, 42.8], [3.26, 10.1, 43.01], [4.26, 10.1, 41.82], [5.16, 8.83, 41.81], [6.12, 8.84, 40.48], [3.33, 10.1, 40.49], [4.26, 10.1, 39.24], [5.18, 8.84, 39.24], [2.4, 8.84, 37.96], [3.33, 10.1, 37.96], [4.26, 10.1, 36.69], [5.18, 8.84, 36.69], [6.11, 8.84, 35.42], [3.33, 10.1, 35.42], [4.26, 10.1, 34.15], [5.18, 8.84, 34.15], [6.12, 8.83, 32.91], [3.33, 10.09, 32.89], [4.25, 10.09, 31.58], [5.15, 8.83, 31.59], [6.32, 8.83, 30.63], [3.33, 0.02, 30.38], [6.31, 1.26, 42.8], [6.98, 2.52, 43.01], [0.54, 2.52, 41.82], [1.44, 1.26, 41.81], [2.4, 1.26, 40.48], [7.05, 2.52, 40.49], [0.54, 2.52, 39.24], [1.47, 1.26, 39.24], [6.11, 1.26, 37.96], [7.04, 2.52, 37.96], [0.54, 2.52, 36.69], [1.47, 1.26, 36.69], [2.4, 1.26, 35.42], [7.04, 2.52, 35.42], [0.54, 2.52, 34.15], [1.47, 1.26, 34.15], [2.41, 1.25, 32.9], [7.05, 2.52, 32.89], [0.55, 2.51, 31.57], [1.45, 1.25, 31.57], [2.62, 1.26, 30.59], [6.98, 2.51, 30.39], [2.59, 1.26, 42.8], [3.26, 2.52, 43.01], [4.26, 2.52, 41.82], [5.16, 1.26, 41.81], [6.12, 1.26, 40.48], [3.33, 2.52, 40.49], [4.26, 2.52, 39.24], [5.18, 1.26, 39.24], [2.4, 1.26, 37.96], [3.33, 2.52, 37.96], [4.26, 2.52, 36.69], [5.18, 1.26, 36.69], [6.11, 1.26, 35.42], [3.33, 2.52, 35.42], [4.26, 2.52, 34.15], [5.18, 1.26, 34.15], [6.12, 1.26, 32.91], [3.34, 2.52, 32.89], [4.28, 2.52, 31.57], [5.17, 1.25, 31.6], [6.3, 1.26, 30.61], [3.27, 2.53, 30.4]], "relaxed_positions_A": [[0.38, 1.06, 7.39], [4.1, 3.99, 7.39], [1.54, 3.4, 8.38], [5.26, 1.65, 8.39], [1.57, 8.51, 8.19], [5.29, 6.64, 8.19], [1.0, 0.01, 8.72], [4.71, 5.04, 8.72], [2.64, 0.84, 8.98], [6.36, 4.21, 8.98], [6.58, 9.45, 9.17], [2.86, 5.7, 9.18], [0.08, 6.86, 9.95], [3.8, 8.3, 9.95], [0.16, 1.53, 10.04], [3.87, 3.52, 10.04], [4.88, 5.76, 10.72], [1.16, 9.39, 10.72], [1.38, 4.23, 10.89], [5.1, 0.82, 10.89], [3.0, 5.03, 11.15], [6.72, 0.03, 11.15], [2.52, 6.69, 11.7], [6.23, 8.46, 11.7], [2.44, 1.63, 11.75], [6.16, 3.42, 11.75], [3.62, 4.26, 12.66], [7.34, 0.79, 12.66], [7.29, 5.86, 12.8], [3.57, 9.29, 12.8], [1.03, 8.43, 13.65], [4.75, 6.72, 13.65], [0.97, 3.41, 13.69], [4.69, 1.64, 13.69], [0.49, 5.05, 14.29], [4.21, 0.0, 14.29], [2.08, 5.88, 14.56], [5.8, 9.27, 14.56], [6.01, 4.31, 14.65], [2.3, 0.74, 14.65], [7.01, 1.72, 15.44], [3.3, 3.33, 15.44], [7.01, 6.52, 15.44], [3.3, 8.63, 15.44], [4.3, 0.74, 16.23], [0.58, 4.31, 16.23], [0.8, 9.27, 16.32], [4.51, 5.88, 16.32], [2.39, 0.0, 16.59], [6.11, 5.05, 16.59], [1.9, 1.64, 17.19], [5.62, 3.41, 17.19], [1.84, 6.72, 17.23], [5.56, 8.43, 17.23], [3.02, 9.29, 18.08], [6.74, 5.86, 18.08], [6.71, 0.81, 18.23], [2.99, 4.24, 18.23], [0.46, 3.38, 19.08], [4.18, 1.67, 19.08], [0.4, 8.46, 19.12], [4.12, 6.69, 19.12], [7.35, 0.0, 19.72], [3.63, 5.05, 19.72], [1.5, 0.83, 19.99], [5.22, 4.22, 19.99], [5.44, 9.36, 20.08], [1.72, 5.79, 20.08], [6.44, 6.77, 20.87], [2.72, 8.38, 20.87], [6.44, 1.47, 20.87], [2.72, 3.58, 20.87], [3.72, 5.79, 21.66], [0.0, 9.36, 21.66], [0.22, 4.22, 21.75], [3.94, 0.83, 21.75], [1.81, 5.05, 22.02], [5.53, 0.0, 22.02], [1.33, 6.69, 22.62], [5.04, 8.46, 22.62], [1.27, 1.67, 22.66], [4.99, 3.38, 22.66], [2.45, 4.23, 23.5], [6.16, 0.82, 23.5], [6.11, 5.85, 23.66], [2.39, 9.3, 23.66], [7.3, 8.45, 24.53], [3.59, 6.7, 24.53], [7.25, 3.41, 24.58], [3.53, 1.64, 24.58], [6.76, 5.06, 25.16], [3.04, 10.09, 25.16], [0.92, 5.89, 25.38], [4.64, 9.26, 25.38], [4.86, 4.34, 25.56], [1.14, 0.71, 25.56], [5.96, 1.8, 26.34], [2.24, 3.25, 26.34], [5.85, 6.56, 26.3], [2.13, 8.59, 26.3], [3.15, 0.64, 27.1], [6.87, 4.41, 27.1], [7.07, 9.31, 27.22], [3.35, 5.84, 27.22], [1.27, 10.05, 27.52], [4.99, 5.09, 27.52], [0.83, 1.59, 28.02], [4.55, 3.46, 28.02], [0.79, 6.59, 28.01], [4.51, 8.56, 28.01], [1.79, 8.99, 28.98], [5.51, 6.15, 28.98], [6.32, 3.78, 42.81], [7.0, 5.05, 43.03], [0.56, 5.05, 41.84], [1.46, 3.78, 41.82], [2.42, 3.79, 40.5], [7.06, 5.05, 40.51], [0.56, 5.05, 39.25], [1.48, 3.79, 39.25], [6.13, 3.79, 37.98], [7.06, 5.05, 37.98], [0.56, 5.05, 36.71], [1.48, 3.79, 36.71], [2.41, 3.79, 35.44], [7.06, 5.05, 35.44], [0.56, 5.05, 34.17], [1.48, 3.79, 34.17], [2.43, 3.78, 32.92], [7.07, 5.05, 32.9], [0.56, 5.05, 31.59], [1.46, 3.78, 31.61], [2.59, 3.78, 30.62], [7.06, 5.02, 30.39], [2.61, 3.78, 42.81], [3.28, 5.05, 43.03], [4.28, 5.05, 41.84], [5.18, 3.78, 41.82], [6.14, 3.79, 40.5], [3.35, 5.05, 40.51], [4.27, 5.05, 39.25], [5.2, 3.79, 39.25], [2.41, 3.79, 37.98], [3.34, 5.05, 37.98], [4.27, 5.05, 36.71], [5.2, 3.79, 36.71], [6.13, 3.79, 35.44], [3.34, 5.05, 35.44], [4.27, 5.05, 34.17], [5.2, 3.79, 34.17], [6.15, 3.79, 32.91], [3.35, 5.05, 32.9], [4.3, 5.05, 31.58], [5.19, 3.79, 31.58], [6.35, 3.78, 30.59], [3.26, 5.04, 30.39], [6.32, 6.31, 42.81], [7.0, 7.57, 43.03], [0.56, 7.57, 41.84], [1.46, 6.31, 41.82], [2.42, 6.31, 40.5], [7.06, 7.57, 40.51], [0.56, 7.57, 39.25], [1.48, 6.31, 39.25], [6.13, 6.31, 37.98], [7.06, 7.57, 37.98], [0.56, 7.57, 36.71], [1.48, 6.31, 36.71], [2.41, 6.31, 35.44], [7.06, 7.57, 35.44], [0.56, 7.57, 34.17], [1.48, 6.31, 34.17], [2.43, 6.31, 32.92], [7.06, 7.57, 32.9], [0.55, 7.58, 31.57], [1.46, 6.32, 31.59], [2.62, 6.31, 30.63], [7.0, 7.58, 30.36], [2.61, 6.31, 42.81], [3.28, 7.57, 43.03], [4.28, 7.57, 41.84], [5.18, 6.31, 41.82], [6.14, 6.31, 40.5], [3.35, 7.57, 40.51], [4.27, 7.57, 39.25], [5.2, 6.31, 39.25], [2.41, 6.31, 37.98], [3.34, 7.57, 37.98], [4.27, 7.57, 36.71], [5.2, 6.31, 36.71], [6.13, 6.31, 35.44], [3.34, 7.57, 35.44], [4.27, 7.57, 34.17], [5.2, 6.31, 34.17], [6.13, 6.31, 32.88], [3.34, 7.57, 32.9], [4.27, 7.57, 31.57], [5.18, 6.31, 31.59], [6.19, 6.27, 30.34], [3.28, 7.57, 30.36], [6.32, 8.84, 42.81], [7.0, 10.1, 43.03], [0.56, 10.1, 41.84], [1.46, 8.83, 41.82], [2.42, 8.84, 40.5], [7.06, 10.1, 40.51], [0.56, 10.1, 39.25], [1.48, 8.84, 39.25], [6.13, 8.84, 37.98], [7.06, 10.1, 37.98], [0.56, 10.1, 36.71], [1.48, 8.84, 36.71], [2.41, 8.84, 35.44], [7.06, 10.1, 35.44], [0.56, 10.1, 34.17], [1.48, 8.84, 34.17], [2.41, 8.83, 32.88], [7.07, 10.1, 32.9], [0.58, 10.09, 31.58], [1.46, 8.84, 31.59], [2.47, 8.88, 30.34], [6.97, 0.0, 30.39], [2.61, 8.84, 42.81], [3.28, 10.1, 43.03], [4.28, 10.1, 41.84], [5.18, 8.83, 41.82], [6.14, 8.84, 40.5], [3.35, 10.1, 40.51], [4.27, 10.1, 39.25], [5.2, 8.84, 39.25], [2.41, 8.84, 37.98], [3.34, 10.1, 37.98], [4.27, 10.1, 36.71], [5.2, 8.84, 36.71], [6.13, 8.84, 35.44], [3.34, 10.1, 35.44], [4.27, 10.1, 34.17], [5.2, 8.84, 34.17], [6.15, 8.83, 32.92], [3.35, 10.1, 32.9], [4.27, 10.1, 31.59], [5.18, 8.83, 31.59], [6.33, 8.83, 30.63], [3.34, 0.02, 30.39], [6.32, 1.26, 42.81], [7.0, 2.52, 43.03], [0.56, 2.52, 41.84], [1.46, 1.26, 41.82], [2.42, 1.26, 40.5], [7.06, 2.52, 40.51], [0.56, 2.52, 39.25], [1.48, 1.26, 39.25], [6.13, 1.26, 37.98], [7.06, 2.52, 37.98], [0.56, 2.52, 36.71], [1.48, 1.26, 36.71], [2.41, 1.26, 35.44], [7.06, 2.52, 35.44], [0.56, 2.52, 34.17], [1.48, 1.26, 34.17], [2.43, 1.26, 32.92], [7.07, 2.53, 32.91], [0.58, 2.51, 31.58], [1.48, 1.25, 31.58], [2.63, 1.27, 30.59], [7.0, 2.51, 30.4], [2.61, 1.26, 42.81], [3.28, 2.52, 43.03], [4.28, 2.52, 41.84], [5.18, 1.26, 41.82], [6.14, 1.26, 40.5], [3.35, 2.52, 40.51], [4.27, 2.52, 39.25], [5.2, 1.26, 39.25], [2.41, 1.26, 37.98], [3.34, 2.52, 37.98], [4.27, 2.52, 36.71], [5.2, 1.26, 36.71], [6.13, 1.26, 35.44], [3.34, 2.52, 35.44], [4.27, 2.52, 34.17], [5.2, 1.26, 34.17], [6.15, 1.26, 32.93], [3.35, 2.53, 32.91], [4.3, 2.53, 31.58], [5.19, 1.27, 31.62], [6.31, 1.26, 30.63], [3.28, 2.54, 30.4]], "largest_force_eV_per_A": 0.162}, "notes_on_the_results": {"warnings": ["Ba₃W₂O₉'s bare levels, and so the dipole, are those of its partly filled plane, and may be far from a real surface's. So may the line-up, where the crystals hardly bond."]}, "run_times": ["structure search with the learned potential PET-MAD and D3 (288 atoms): 1,038 s on 16 vCPUs (Intel Xeon).", "r²SCAN+rVV10 potentials and edges of a bulk crystal in our DFT code, 2 runs (2 to 28 atoms): 5 to 11 s each on 16 vCPUs (AMD EPYC, Intel Xeon).", "HSE06 band edges of a bulk crystal in our DFT code (28 atoms): 9 s on 60 vCPUs (AMD EPYC).", "HSE06 band edges of a bulk crystal in our DFT code (2 atoms): 6 s on 16 vCPUs (AMD EPYC).", "r²SCAN+rVV10 relaxation of a slab in our DFT code, 3 runs (112 to 288 atoms): 77 to 2,668 s each on 16 vCPUs (AMD EPYC, Intel Xeon).", "r²SCAN+rVV10 single point of a slab in our DFT code, 3 runs (112 to 288 atoms): 63 to 276 s each on 16 vCPUs (Intel Xeon)."]}